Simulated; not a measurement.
{"material": "I4/mmm MoSi₂(110) on Pnnm FeAs₂(010)", "family": "metals on semiconductors and insulators", "design": {"substrate": "FeAs2", "film": "MoSi2", "fit": 1}, "method": "One abrupt interface between two stoichiometric slabs in vacuum, at 0 K, with the film strained to the substrate. Indices are on the axes of each space group's standard setting. Each crystal was relaxed beforehand in r²SCAN+rVV10 in VASP. The learned potential PET-MAD ranked its faces and endings, and with D3 chose the arrangement, and but for magnetic metals and some other magnets set the film's thinning and inner displacements and each slab's far face, which DFT holds as they are. r²SCAN+rVV10 in our DFT code (PAW, 480 eV, dipole correction) relaxed up to 6 Å on each side of the interface, and the same atoms of each slab alone, for up to three pairs of endings. The values are those of the pair with the highest work of separation less the cost of its two cuts, which is the potential's less what the bare slabs gain in DFT. Band edges are those of the unstrained bulk crystals in HSE06, plus any spin–orbit shift from r²SCAN in VASP, lined up by the atoms' potentials in each slab's middle, and followed to the interface along any field there.", "check_against_measurements": {"summary": "The barriers were compared with published measurements on 249 pairs, whatever face was measured and with a pair's two barriers related by its measured gap, and were 0.45 eV off for electrons and 0.53 for holes (root mean square), with the largest misses on wide gaps. Their differences between two substrates under one metal beat predicting none, though for electrons only narrowly without the gaps of over 5 eV, but those between two metals on one substrate didn't: they were 0.44 eV off against 0.38, though 70% of those measured at 0.2 eV or more had the right sign. The works were compared with those of 62 pairs, mostly from liquid drops on ceramics or glass and then raised by 28% (the median by which the solid metals' calculated surface energies exceed their liquids' measured surface tensions), and were 0.76 J/m² too high on average, most of all on nitrides, SiC and diamond, and their differences were worse than predicting none (1.04 against 0.54 J/m²). The dipole is unchecked. Where two metals' barriers were calculated to differ by 0.65 eV or more, the measured difference was typically a third of that, so a ranking of metals is the calculation's, and may not hold in real contacts. The 25 electron barriers that were calculated at 0.6 eV or less, with 1.5 eV or more for holes, were 0.5 eV too low on average. About a fifth of the library was added after this comparison: most of its magnets, ordered alloys and semimetals, every crystal of over 24 atoms, and those with Pr, Nd or a noble gas. Eleven electron barriers with those metals, seven of them Cr's, were then 0.77 eV off, or 0.43 without Cr on BN, which was 2.2 eV too low. Three more were stopped unfinished.", "properties": {"electron barrier": {"bar": "missed, with an error in a change of substrate of 0.63 eV, against a bar of 0.40 and 1.31 for predicting no change", "least_change_taken_as_resolved": "0.65 eV"}, "hole barrier": {"bar": "missed, with an error in a change of substrate of 0.80 eV, against a bar of 0.40 and 1.71 for predicting no change", "least_change_taken_as_resolved": "0.8 eV"}}, "failed": {"a barrier's change between two metals on one substrate": "an error of 0.44 eV, against a bar of 0.40 and 0.38 for predicting no change", "work of separation": "an error in a change of 1.04 J/m², against a bar of 0.45 and 0.54 for predicting no change"}}, "known_limit": "Against measurements of liquid metals on crystals with a gap, this method's works of separation did worse than predicting no change. They are those of ideal, clean faces, and can be many times the measured ones, above all on diamond, SiC and nitrides.", "warnings": ["FeAs₂ is taken to have no magnetic order, and so has no spin here, whether or not r²SCAN would give it a moment.", "Nothing tests how far the two crystals would react in time, or whether this interface could be grown. Other faces, endings or oxygen contents can give very different values."], "caution": "Some of these results are doubtful; see the notes after them.", "substrate": {"formula": "FeAs2", "space_group": "Pnnm", "lattice_lengths_A": [5.241, 5.952, 2.864], "face": "(010)", "cells_in_the_ending": 1, "outer_planes_before_relaxing": "As, Fe at 0.8 Å, As at 1.6 Å, As at 3.0 Å", "on_the_relaxed_bare_face": "each element's outermost atom lies at a depth of 0.0 Å for As and 1.0 Å for Fe", "hse06_gap_eV": 1.32, "r2scan_rvv10_gap_without_spin_orbit_coupling_eV": 0.52, "spin_orbit_coupling_included": true, "bare_ionisation_energy_eV": 5.91, "bare_electron_affinity_eV": 4.59}, "film": {"formula": "MoSi2", "space_group": "I4/mmm", "lattice_lengths_A": [3.198, 3.198, 7.817], "face": "(110)", "cells_in_the_ending": 1, "outer_planes_before_relaxing": "MoSi₂, MoSi₂ at 2.3 Å", "on_the_relaxed_bare_face": "each element's outermost atom lies at a depth of 0.0 Å for Si and 0.1 Å for Mo", "note": "The lattice lengths are the unstrained crystal's, and the bare levels the strained film's.", "bare_work_function_eV": 4.17}, "fit": "6 cells of MoSi₂(110) on 7 of FeAs₂(010), with [3-31] along [10-2], in 105.1 Å² and 276 atoms; the film is strained by +2.2% and −3.1% in the plane and +0.3% along its normal", "values": {"electron_barrier_eV": 0.35, "hole_barrier_eV": 0.97, "work_of_separation_J_per_m2": 1.84, "shortest_distance_across_A": 2.35, "interface_dipole_eV": -0.77}, "standard_errors": {"electron_barrier_eV": 0.2, "hole_barrier_eV": 0.2, "interface_dipole_eV": 0.2}, "definitions": {"electron_barrier_eV": "The substrate's conduction edge less the Fermi level.", "hole_barrier_eV": "The Fermi level less the substrate's valence edge.", "work_of_separation_J_per_m2": "The energy to part the interface into two relaxed slabs, with the film still strained.", "shortest_distance_across_A": "The shortest distance between an atom of the substrate and one of the film.", "interface_dipole_eV": "How far joining raises the film's levels against the substrate's, from where a common vacuum level puts them.", "standard_errors": "Rough allowances for tied endings, a field in a slab, charge in r²SCAN's bands or a semimetal's gap on the k-mesh. They aren't statistical, and leave out the method's own error."}, "search": ["the learned potential PET-MAD, with D3's dispersion, relaxed 32 placings, and has a work of separation of 2.24 J/m² for this one", "FeAs₂ ends, before relaxing and in one cell of its face, in As, Fe at 0.8 Å, As at 1.6 Å, As at 3.0 Å", "MoSi₂ ends, before relaxing and in one cell of its face, in MoSi₂, MoSi₂ at 2.3 Å"], "other_endings": [], "bonding": "shortest distance across 2.35 Å (Si–As, the film's atom first); contacts within 1.17 times their covalent radii and 0.7 Å of both atoms' shortest: Si–As 5.7 per nm² at 2.35–2.58 Å, Mo–As 6.7 per nm² at 2.41–2.98 Å, Si–Fe 3.8 per nm² at 2.46–2.74 Å, Mo–Fe 4.8 per nm² at 3.02–3.30 Å", "structure": {"cell_A": [[-5.727, 5.241, 0.0], [-8.591, -10.482, 0.0], [0.0, 0.0, 50.4]], "symbols": "As Fe As As Fe As As Fe As As Fe As As Fe As As Fe As As Fe As As Fe As As Fe As As Fe As As Fe As As Fe As As Fe As As Fe As As Fe As As Fe As As Fe As As Fe As As Fe As As Fe As As Fe As As Fe As As Fe As As Fe As As Fe As As Fe As As Fe As As Fe As As Fe As As Fe As As Fe As As Fe As As Fe As As Fe As As Fe As As Fe As As Fe As As Fe As As Fe As As Fe As As Fe As As Fe As As Fe As As Fe As As Fe As As Fe As As Fe As As Fe As As Fe As As Fe As As Fe As As Fe As As Fe As As Fe As As Fe As As Fe As Mo Si Si Mo Si Si Mo Si Si Mo Si Si Mo Si Si Mo Si Si Mo Si Si Mo Si Si Mo Si Si Mo Si Si Mo Si Si Mo Si Si Mo Si Si Mo Si Si Mo Si Si Mo Si Si Mo Si Si Mo Si Si Mo Si Si Mo Si Si Mo Si Si Mo Si Si Mo Si Si Mo Si Si Mo Si Si Mo Si Si Mo Si Si Mo Si Si Mo Si Si Mo Si Si Mo Si Si Mo Si Si Mo Si Si Mo Si Si Mo Si Si Mo Si Si", "substrate_atoms": 168, "positions_from_the_learned_potential_A": [[-5.72, -6.19, 7.4], [-10.02, -2.55, 8.36], [-11.45, -4.28, 9.04], [-10.02, -1.68, 10.43], [-11.45, -5.24, 11.22], [-10.02, -3.57, 12.04], [-5.73, -6.18, 13.36], [-10.02, -2.62, 14.17], [-11.45, -4.31, 14.99], [-10.02, -1.69, 16.33], [-11.45, -5.24, 17.15], [-10.02, -3.56, 17.97], [-5.73, -6.18, 19.31], [-10.02, -2.62, 20.13], [-11.45, -4.31, 20.94], [-10.02, -1.69, 22.28], [-11.45, -5.24, 23.1], [-10.02, -3.56, 23.92], [-5.75, -6.19, 25.24], [-10.05, -2.56, 26.08], [-11.48, -4.29, 26.83], [-10.07, -1.4, 28.3], [-11.48, -5.23, 28.98], [-10.21, -3.43, 29.61], [-8.59, -0.95, 7.4], [-7.16, -2.55, 8.36], [-8.59, -4.28, 9.04], [-7.16, -1.68, 10.43], [-8.59, -5.24, 11.22], [-7.16, -3.57, 12.04], [-8.59, -0.94, 13.36], [-7.16, -2.62, 14.17], [-8.59, -4.31, 14.99], [-7.16, -1.69, 16.33], [-8.59, -5.24, 17.15], [-7.16, -3.56, 17.97], [-8.59, -0.94, 19.31], [-7.16, -2.62, 20.13], [-8.59, -4.31, 20.94], [-7.16, -1.69, 22.28], [-8.59, -5.24, 23.1], [-7.16, -3.56, 23.92], [-8.59, -0.94, 25.24], [-7.15, -2.62, 26.03], [-8.66, -4.3, 26.82], [-7.06, -1.59, 28.04], [-8.79, -5.19, 29.03], [-7.4, -3.41, 29.48], [-2.86, -0.95, 7.4], [-7.16, 2.69, 8.36], [-8.59, 0.96, 9.04], [-1.43, -1.68, 10.43], [-8.59, 0.0, 11.22], [-7.16, 1.67, 12.04], [-2.86, -0.94, 13.36], [-7.16, 2.62, 14.17], [-8.59, 0.94, 14.99], [-1.43, -1.69, 16.33], [-8.59, 0.0, 17.15], [-7.16, 1.69, 17.97], [-2.86, -0.94, 19.31], [-7.16, 2.62, 20.13], [-8.59, 0.94, 20.94], [-1.43, -1.69, 22.28], [-8.59, 0.0, 23.1], [-7.16, 1.69, 23.92], [-2.86, -0.98, 25.24], [-7.14, 2.61, 26.07], [-8.52, 0.89, 26.88], [-1.39, -1.6, 28.15], [-8.28, -0.05, 29.09], [-7.01, 1.72, 29.6], [-5.72, -0.95, 7.4], [-4.3, -2.55, 8.36], [-5.72, -4.28, 9.04], [-4.29, -1.68, 10.43], [-5.72, -5.24, 11.22], [-4.29, -3.57, 12.04], [-5.73, -0.94, 13.36], [-4.3, -2.62, 14.17], [-5.73, -4.31, 14.99], [-4.3, -1.69, 16.33], [-5.73, -5.24, 17.15], [-4.3, -3.56, 17.97], [-5.73, -0.94, 19.31], [-4.3, -2.62, 20.13], [-5.73, -4.31, 20.94], [-4.3, -1.69, 22.28], [-5.73, -5.24, 23.1], [-4.3, -3.56, 23.92], [-5.7, -0.97, 25.22], [-4.28, -2.68, 26.11], [-5.78, -4.32, 26.85], [-4.24, -1.75, 28.26], [-6.11, -5.25, 29.47], [-4.25, -3.87, 29.61], [-5.72, 4.29, 7.4], [-4.3, 2.69, 8.36], [-5.72, 0.96, 9.04], [-4.29, 3.56, 10.43], [-5.72, 0.0, 11.22], [-4.29, 1.67, 12.04], [-5.73, 4.31, 13.36], [-4.3, 2.62, 14.17], [-5.73, 0.94, 14.99], [-4.3, 3.56, 16.33], [-5.73, 0.0, 17.15], [-4.3, 1.69, 17.97], [-5.73, 4.31, 19.31], [-4.3, 2.62, 20.13], [-5.73, 0.94, 20.94], [-4.3, 3.56, 22.28], [-5.73, 0.0, 23.1], [-4.3, 1.69, 23.92], [-5.72, 4.29, 25.23], [-4.29, 2.62, 26.07], [-5.66, 0.9, 26.84], [-4.32, 3.66, 28.15], [-5.58, -0.05, 29.03], [-4.2, 1.66, 29.6], [-11.45, -6.19, 7.4], [-10.02, -7.79, 8.36], [-2.86, 0.96, 9.04], [-10.02, -6.92, 10.43], [-2.86, 0.0, 11.22], [-10.02, -8.82, 12.04], [-11.45, -6.18, 13.36], [-10.02, -7.86, 14.17], [-2.86, 0.94, 14.99], [-10.02, -6.93, 16.33], [-2.86, 0.0, 17.15], [-10.02, -8.8, 17.97], [-11.45, -6.18, 19.31], [-10.02, -7.86, 20.13], [-2.86, 0.94, 20.94], [-10.02, -6.93, 22.28], [-2.86, 0.0, 23.1], [-10.02, -8.8, 23.92], [-11.47, -6.19, 25.22], [-10.04, -7.87, 26.05], [-2.85, 0.89, 26.86], [-10.09, -6.84, 28.1], [-2.83, -0.06, 29.09], [-9.97, -8.72, 29.63], [-8.59, -6.19, 7.4], [-7.16, -7.79, 8.36], [-8.59, -9.52, 9.04], [-7.16, -6.92, 10.43], [-8.59, -10.48, 11.22], [-12.88, -3.57, 12.04], [-8.59, -6.18, 13.36], [-7.16, -7.86, 14.17], [-8.59, -9.55, 14.99], [-7.16, -6.93, 16.33], [0.0, 0.0, 17.15], [-12.89, -3.56, 17.97], [-8.59, -6.18, 19.31], [-7.16, -7.86, 20.13], [-8.59, -9.55, 20.94], [-7.16, -6.93, 22.28], [0.0, 0.0, 23.1], [-12.89, -3.56, 23.92], [-8.62, -6.18, 25.22], [-7.18, -7.82, 26.07], [-8.6, -9.55, 26.83], [-7.28, -6.78, 28.17], [-8.58, -10.43, 28.99], [-12.86, -3.49, 29.6], [-10.64, -4.51, 42.92], [-8.23, -3.6, 43.0], [-13.05, -5.42, 43.0], [-9.92, -6.7, 40.72], [-11.83, -4.94, 40.76], [-9.45, -4.08, 40.76], [-10.64, -4.51, 38.48], [-8.24, -3.64, 38.48], [-13.03, -5.39, 38.48], [-9.92, -6.69, 36.22], [-11.82, -4.94, 36.23], [-9.45, -4.08, 36.23], [-10.63, -4.53, 33.94], [-8.23, -3.63, 34.0], [-13.02, -5.4, 33.98], [-9.93, -6.79, 31.65], [-11.84, -5.09, 31.63], [-9.34, -4.19, 31.83], [-7.77, -1.02, 42.92], [-5.36, -0.11, 43.0], [-10.19, -1.92, 43.0], [-7.06, -3.2, 40.72], [-8.96, -1.45, 40.76], [-6.59, -0.59, 40.76], [-7.77, -1.02, 38.48], [-5.38, -0.14, 38.48], [-10.17, -1.89, 38.48], [-7.06, -3.21, 36.24], [-8.96, -1.45, 36.2], [-6.59, -0.58, 36.23], [-7.79, -1.01, 33.98], [-5.42, -0.14, 33.93], [-10.15, -1.89, 33.92], [-7.02, -3.25, 31.85], [-8.85, -1.39, 31.63], [-6.58, -0.72, 31.14], [-4.91, 2.48, 42.92], [-11.09, -7.1, 43.0], [-7.33, 1.57, 43.0], [-4.19, 0.29, 40.72], [-6.1, 2.05, 40.76], [-3.72, 2.91, 40.76], [-4.91, 2.48, 38.48], [-11.11, -7.13, 38.48], [-7.31, 1.6, 38.48], [-4.2, 0.29, 36.24], [-6.1, 2.04, 36.25], [-3.72, 2.91, 36.24], [-4.91, 2.48, 34.01], [-11.09, -7.14, 33.96], [-7.33, 1.59, 33.99], [-4.24, 0.31, 31.74], [-6.18, 2.18, 31.87], [-3.78, 2.93, 31.78], [-9.21, -8.88, 42.92], [-6.79, -7.97, 43.0], [-3.03, 0.7, 43.0], [-5.63, 4.66, 40.72], [-1.8, 1.17, 40.76], [-8.02, -8.45, 40.76], [-9.21, -8.88, 38.48], [-6.81, -8.0, 38.48], [-3.01, 0.73, 38.48], [-5.63, 4.66, 36.24], [-1.8, 1.17, 36.25], [-8.01, -8.45, 36.24], [-9.21, -8.88, 34.0], [-6.77, -8.0, 33.97], [-3.06, 0.71, 34.03], [-5.65, 4.68, 31.85], [-1.86, 1.07, 31.92], [-7.99, -8.45, 31.88], [-6.34, -5.38, 42.92], [-3.93, -4.48, 43.0], [-8.76, -6.29, 43.0], [-11.35, -2.33, 40.72], [-7.53, -5.82, 40.76], [-5.15, -4.95, 40.76], [-6.34, -5.39, 38.48], [-3.95, -4.51, 38.48], [-8.74, -6.26, 38.48], [-11.35, -2.34, 36.22], [-7.53, -5.82, 36.22], [-5.16, -4.96, 36.22], [-6.34, -5.41, 33.97], [-3.95, -4.51, 33.96], [-8.72, -6.28, 33.9], [-11.33, -2.35, 31.67], [-7.51, -5.84, 31.4], [-5.13, -5.05, 31.73], [-3.48, -1.89, 42.92], [-1.07, -0.98, 43.0], [-5.89, -2.8, 43.0], [-8.49, 1.17, 40.72], [-4.67, -2.32, 40.76], [-2.29, -1.46, 40.76], [-3.48, -1.89, 38.48], [-1.08, -1.01, 38.48], [-5.87, -2.77, 38.48], [-8.49, 1.17, 36.24], [-4.66, -2.32, 36.23], [-2.29, -1.46, 36.25], [-3.48, -1.89, 34.01], [-1.12, -1.02, 33.98], [-5.86, -2.75, 34.02], [-8.5, 1.22, 31.7], [-4.68, -2.28, 31.85], [-2.35, -1.33, 31.35]], "relaxed_positions_A": [[-5.72, -6.19, 7.4], [-10.02, -2.55, 8.36], [-11.45, -4.28, 9.04], [-10.02, -1.68, 10.43], [-11.45, -5.24, 11.22], [-10.02, -3.57, 12.04], [-5.73, -6.18, 13.36], [-10.02, -2.62, 14.17], [-11.45, -4.31, 14.99], [-10.02, -1.69, 16.33], [-11.45, -5.24, 17.15], [-10.02, -3.56, 17.97], [-5.73, -6.18, 19.31], [-10.02, -2.62, 20.13], [-11.45, -4.31, 20.94], [-10.02, -1.69, 22.28], [-11.45, -5.24, 23.1], [-10.02, -3.56, 23.92], [-5.75, -6.18, 25.26], [-10.05, -2.58, 26.1], [-11.49, -4.29, 26.86], [-10.08, -1.45, 28.37], [-11.44, -5.21, 28.99], [-10.23, -3.46, 29.69], [-8.59, -0.95, 7.4], [-7.16, -2.55, 8.36], [-8.59, -4.28, 9.04], [-7.16, -1.68, 10.43], [-8.59, -5.24, 11.22], [-7.16, -3.57, 12.04], [-8.59, -0.94, 13.36], [-7.16, -2.62, 14.17], [-8.59, -4.31, 14.99], [-7.16, -1.69, 16.33], [-8.59, -5.24, 17.15], [-7.16, -3.56, 17.97], [-8.59, -0.94, 19.31], [-7.16, -2.62, 20.13], [-8.59, -4.31, 20.94], [-7.16, -1.69, 22.28], [-8.59, -5.24, 23.1], [-7.16, -3.56, 23.92], [-8.6, -0.95, 25.24], [-7.15, -2.62, 26.05], [-8.65, -4.29, 26.87], [-7.08, -1.61, 28.1], [-8.78, -5.21, 29.05], [-7.42, -3.44, 29.59], [-2.86, -0.95, 7.4], [-7.16, 2.69, 8.36], [-8.59, 0.96, 9.04], [-1.43, -1.68, 10.43], [-8.59, 0.0, 11.22], [-7.16, 1.67, 12.04], [-2.86, -0.94, 13.36], [-7.16, 2.62, 14.17], [-8.59, 0.94, 14.99], [-1.43, -1.69, 16.33], [-8.59, 0.0, 17.15], [-7.16, 1.69, 17.97], [-2.86, -0.94, 19.31], [-7.16, 2.62, 20.13], [-8.59, 0.94, 20.94], [-1.43, -1.69, 22.28], [-8.59, 0.0, 23.1], [-7.16, 1.69, 23.92], [-2.87, -0.97, 25.25], [-7.15, 2.61, 26.08], [-8.54, 0.89, 26.9], [-1.42, -1.63, 28.18], [-8.3, -0.01, 29.02], [-7.06, 1.71, 29.65], [-5.72, -0.95, 7.4], [-4.3, -2.55, 8.36], [-5.72, -4.28, 9.04], [-4.29, -1.68, 10.43], [-5.72, -5.24, 11.22], [-4.29, -3.57, 12.04], [-5.73, -0.94, 13.36], [-4.3, -2.62, 14.17], [-5.73, -4.31, 14.99], [-4.3, -1.69, 16.33], [-5.73, -5.24, 17.15], [-4.3, -3.56, 17.97], [-5.73, -0.94, 19.31], [-4.3, -2.62, 20.13], [-5.73, -4.31, 20.94], [-4.3, -1.69, 22.28], [-5.73, -5.24, 23.1], [-4.3, -3.56, 23.92], [-5.71, -0.96, 25.24], [-4.3, -2.67, 26.12], [-5.78, -4.3, 26.89], [-4.27, -1.72, 28.29], [-6.12, -5.28, 29.59], [-4.25, -3.87, 29.71], [-5.72, 4.29, 7.4], [-4.3, 2.69, 8.36], [-5.72, 0.96, 9.04], [-4.29, 3.56, 10.43], [-5.72, 0.0, 11.22], [-4.29, 1.67, 12.04], [-5.73, 4.31, 13.36], [-4.3, 2.62, 14.17], [-5.73, 0.94, 14.99], [-4.3, 3.56, 16.33], [-5.73, 0.0, 17.15], [-4.3, 1.69, 17.97], [-5.73, 4.31, 19.31], [-4.3, 2.62, 20.13], [-5.73, 0.94, 20.94], [-4.3, 3.56, 22.28], [-5.73, 0.0, 23.1], [-4.3, 1.69, 23.92], [-5.73, 4.29, 25.24], [-4.3, 2.61, 26.08], [-5.69, 0.91, 26.87], [-4.33, 3.67, 28.21], [-5.61, -0.01, 29.06], [-4.21, 1.66, 29.69], [-11.45, -6.19, 7.4], [-10.02, -7.79, 8.36], [-2.86, 0.96, 9.04], [-10.02, -6.92, 10.43], [-2.86, 0.0, 11.22], [-10.02, -8.82, 12.04], [-11.45, -6.18, 13.36], [-10.02, -7.86, 14.17], [-2.86, 0.94, 14.99], [-10.02, -6.93, 16.33], [-2.86, 0.0, 17.15], [-10.02, -8.8, 17.97], [-11.45, -6.18, 19.31], [-10.02, -7.86, 20.13], [-2.86, 0.94, 20.94], [-10.02, -6.93, 22.28], [-2.86, 0.0, 23.1], [-10.02, -8.8, 23.92], [-11.47, -6.19, 25.24], [-10.04, -7.86, 26.05], [-2.87, 0.91, 26.87], [-10.1, -6.87, 28.14], [-2.86, -0.05, 29.03], [-10.02, -8.74, 29.67], [-8.59, -6.19, 7.4], [-7.16, -7.79, 8.36], [-8.59, -9.52, 9.04], [-7.16, -6.92, 10.43], [-8.59, -10.48, 11.22], [-12.88, -3.57, 12.04], [-8.59, -6.18, 13.36], [-7.16, -7.86, 14.17], [-8.59, -9.55, 14.99], [-7.16, -6.93, 16.33], [0.0, 0.0, 17.15], [-12.89, -3.56, 17.97], [-8.59, -6.18, 19.31], [-7.16, -7.86, 20.13], [-8.59, -9.55, 20.94], [-7.16, -6.93, 22.28], [0.0, 0.0, 23.1], [-12.89, -3.56, 23.92], [-8.62, -6.18, 25.24], [-7.18, -7.83, 26.08], [-8.61, -9.55, 26.85], [-7.27, -6.82, 28.24], [-8.68, -10.45, 28.96], [-12.96, -3.53, 29.68], [-10.59, -4.55, 43.05], [-8.18, -3.64, 43.13], [-13.0, -5.45, 43.14], [-9.87, -6.73, 40.85], [-11.77, -4.98, 40.89], [-9.4, -4.11, 40.89], [-10.59, -4.55, 38.62], [-8.19, -3.67, 38.62], [-12.98, -5.42, 38.62], [-9.87, -6.73, 36.35], [-11.77, -4.98, 36.35], [-9.41, -4.12, 36.35], [-10.59, -4.56, 34.08], [-8.18, -3.66, 34.11], [-12.98, -5.43, 34.09], [-9.89, -6.77, 31.73], [-11.8, -5.09, 31.71], [-9.31, -4.23, 31.94], [-7.72, -1.05, 43.05], [-5.31, -0.15, 43.13], [-10.14, -1.96, 43.14], [-7.01, -3.24, 40.85], [-8.91, -1.48, 40.89], [-6.54, -0.62, 40.89], [-7.72, -1.05, 38.62], [-5.33, -0.18, 38.62], [-10.12, -1.93, 38.62], [-7.01, -3.24, 36.36], [-8.91, -1.48, 36.33], [-6.54, -0.62, 36.36], [-7.73, -1.04, 34.1], [-5.36, -0.18, 34.03], [-10.1, -1.94, 34.06], [-6.98, -3.28, 31.94], [-8.81, -1.44, 31.81], [-6.52, -0.69, 31.39], [-4.86, 2.44, 43.05], [-11.04, -7.13, 43.13], [-7.28, 1.54, 43.14], [-4.14, 0.26, 40.85], [-6.05, 2.01, 40.89], [-3.67, 2.87, 40.89], [-4.86, 2.44, 38.62], [-11.06, -7.16, 38.62], [-7.26, 1.57, 38.62], [-4.15, 0.26, 36.36], [-6.05, 2.01, 36.36], [-3.67, 2.88, 36.36], [-4.86, 2.42, 34.11], [-11.04, -7.15, 34.07], [-7.28, 1.55, 34.09], [-4.19, 0.26, 31.82], [-6.11, 2.14, 31.94], [-3.74, 2.91, 31.87], [-9.15, -8.91, 43.05], [-6.74, -8.01, 43.13], [-2.98, 0.66, 43.14], [-5.58, 4.62, 40.85], [-1.75, 1.14, 40.89], [-7.97, -8.48, 40.89], [-9.16, -8.91, 38.62], [-6.76, -8.04, 38.62], [-2.96, 0.69, 38.62], [-5.58, 4.63, 36.36], [-1.75, 1.14, 36.36], [-7.97, -8.48, 36.35], [-9.16, -8.89, 34.11], [-6.73, -8.03, 34.06], [-2.99, 0.68, 34.13], [-5.6, 4.63, 31.98], [-1.77, 1.06, 31.97], [-7.93, -8.49, 31.9], [-6.29, -5.42, 43.05], [-3.88, -4.51, 43.13], [-8.71, -6.32, 43.14], [-11.3, -2.36, 40.85], [-7.48, -5.85, 40.89], [-5.1, -4.99, 40.89], [-6.29, -5.42, 38.62], [-3.9, -4.54, 38.62], [-8.69, -6.29, 38.62], [-11.3, -2.37, 36.35], [-7.48, -5.85, 36.34], [-5.11, -5.0, 36.34], [-6.29, -5.43, 34.06], [-3.9, -4.54, 34.08], [-8.69, -6.31, 34.01], [-11.24, -2.38, 31.81], [-7.47, -5.89, 31.55], [-5.09, -5.09, 31.82], [-3.43, -1.92, 43.05], [-1.02, -1.02, 43.13], [-5.84, -2.83, 43.14], [-8.44, 1.13, 40.85], [-4.62, -2.36, 40.89], [-2.24, -1.49, 40.89], [-3.43, -1.93, 38.62], [-1.03, -1.05, 38.62], [-5.82, -2.8, 38.62], [-8.44, 1.14, 36.36], [-4.61, -2.35, 36.35], [-2.25, -1.5, 36.37], [-3.43, -1.92, 34.11], [-1.05, -1.05, 34.09], [-5.81, -2.79, 34.12], [-8.45, 1.18, 31.79], [-4.64, -2.3, 31.91], [-2.29, -1.39, 31.66]], "largest_force_eV_per_A": 0.071}, "notes_on_the_results": {"warnings": ["Alone, the slab of FeAs₂ has states deep in its gap, as a face that isn't fully reconstructed does. Its bare levels, the dipole and the work may therefore be far from a real surface's, and so may the line-up where the crystals hardly bond.", "The Fermi level has reached r²SCAN's own conduction band, whose carriers hold it back, so the barriers are less sure. The edges are read just behind the relaxed atoms."]}, "run_times": ["structure search with the learned potential PET-MAD and D3 (276 atoms): 424 s on 16 vCPUs (AMD EPYC).", "r²SCAN+rVV10 potentials and edges of a bulk crystal in our DFT code (6 atoms): 11 s on 16 vCPUs (AMD EPYC).", "HSE06 band edges of a bulk crystal in our DFT code (6 atoms): 8 s on 16 vCPUs (AMD EPYC).", "r²SCAN+rVV10 relaxation of a slab in our DFT code, 3 runs (108 to 276 atoms): 103 to 3,566 s each on 16 vCPUs (AMD EPYC, Intel Xeon).", "r²SCAN+rVV10 single point of a slab in our DFT code (276 atoms): 795 s on 60 vCPUs (Intel Xeon).", "r²SCAN+rVV10 single point of a slab in our DFT code, 2 runs (108 to 168 atoms): 213 to 663 s each on 16 vCPUs (AMD EPYC, Intel Xeon)."]}